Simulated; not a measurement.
{"formula": "K2CdF4", "space_group": "Pbam", "property": "effective masses", "method": {"name": "r²SCAN without spin–orbit coupling or phonons, as the bare bands' conductivity masses, averaged over each edge's carriers at 300 K", "program": "The DFT code and BoltzTraP2 26.3.1", "known_error": "We have no test on bands as narrow as its holes', whose masses depend strongly on the functional, and whose real carriers often hop as small polarons, while in our tests the electrons' masses of 12 semiconductors were 8% off HSE06's."}, "notes": ["A carrier's mass is the harmonic mean over directions.", "The distance to the next band is the least at one k-point, among the states within 0.1 eV of the edge.", "A density-of-states mass gives the effective density of states at 300 K, and can lie under the conductivity mass where a band isn't parabolic.", "Coordinates of k are in the reciprocal axes of the conventional cell.", "The remaining notes are on the crystal's structure and ground state.", "The gap of a halide in r²SCAN is typically 25 to 35% too narrow, by our tests."], "values": {"electron_mass_mₑ": 0.61, "electron_masses_by_direction_mₑ": {"along c": 0.54, "along b": 0.62, "along a": 0.67}, "electron_density_of_states_mass_mₑ": 0.6, "effective_density_of_conduction_states_at_300_K_per_cm3": 1.2e+19, "conduction_bottom_at": "Γ", "distance_to_the_next_conduction_band_eV": 0.92, "hole_mass_mₑ": 11, "hole_masses_by_direction_mₑ": {"along c": 8.4, "along b": 9.9, "along a": 19}, "hole_density_of_states_mass_mₑ": 8.3, "effective_density_of_valence_states_at_300_K_per_cm3": 6e+20, "valence_top_at": "zone-boundary point k = (0, 0, 0.5)", "distance_to_the_next_valence_band_eV": 0.0}, "structure": {"cell": {"a": 6.393, "b": 10.528, "c": 3.578}, "sites": [["K", "4g", 0.0674, 0.3196, 0], ["Cd", "2b", 0, 0, 0.5], ["F", "4g", 0.2125, 0.0484, 0], ["F", "4h", 0.1367, 0.8108, 0.5]], "relaxed_in": "r²SCAN", "starting_structure": "a guess, made by putting other elements into another crystal's structure, and relaxing or resizing it with learned potentials"}, "ground_state": {"method": "r²SCAN", "program": "dft", "energy_above_hull_meV_per_atom": 0, "magnetic_order": "none"}, "run_times": {"this_property": ["r²SCAN single point with band energies (14 atoms, 48 k-points, bands at 48 k-points): 13 s on 4 vCPUs (Intel Xeon).", "r²SCAN single point with band energies, 4 runs (14 atoms, 48 k-points): from 8 s (bands at 320 k-points) to 13 s (bands at 132 k-points) on 16 vCPUs (AMD EPYC), summing to 40 s.", "BoltzTraP2, band interpolation and Boltzmann transport (14 atoms, 5 bands, 309 irreducible k-points): 5 s on 4 vCPUs (AMD EPYC).", "Together these used 12 vCPU-minutes."]}}